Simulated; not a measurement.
{"what": "One Cl atom of 5 eV hits a free monolayer of h-BN, along the normal, as an ion from a plasma would", "aimed_at": "a point 0.1 Å from the highest B atom", "series": "Other records change one of the energy, the projectile, the angle, the aim and the surface.", "method": "Born–Oppenheimer dynamics on r²SCAN forces from plane-wave PAW DFT in VASP, at a cutoff of 400 eV, with the PAW files B_GW, N_GW_new and Cl_h, the Γ point, Gaussian smearing of 0.08 eV and no dipole correction. Our script moved the atoms by velocity Verlet, with a varying time step. The slab was relaxed in r²SCAN, to forces of 0.01 eV/Å, and starts at rest, with no thermal or zero-point motion. The Cl arrives as a neutral atom with 5 eV far from the surface, and stands for an ion that has been neutralised on its way in. It starts spin-polarised, and the total spin is free to change. Atoms over 8.1 Å to the side of the first contact have a weak friction, which takes up what would have spread sideways, unless the projectile has touched them or they're off their sites. Spin-polarised states are tried as atoms come loose. They're also tried every 70 steps while a bond is broken. If a trial's state is lower, and the atom or group that gains the moment is loose, that gets the difference back as motion, having been pulled back by too high a state. Otherwise the difference is lost. Whatever comes clear of the slab is taken out of the cell, and its energy is corrected for the rest of its way by calculating it and the slab apart. The run ends 60 fs after the last atom had 1 eV or was on its way out, or at a limit of time or steps. It goes on for up to 510 fs after the hardest collision while a halogen, or a projectile heavier than He, is driven in and most of the energy is potential, since it may then rebound. If a bond has changed, or the slab has gained or lost an atom, it's then relaxed with its back held, which is a sudden quench. In the energy's account and the table of steps, what can't get away counts as it was when taken out.", "surface": "The sheet has the bulk crystal's lattice, and hangs free. The cell is B₇₅N₇₅, over 406 Å², and 0.0 Å thick.", "known_errors": "This is one trajectory, and no yield or mean. The first collision changes smoothly with the aim and the energy, but what leaves and what damage stays can change wholly with a shift of a few tenths of an Å, as a real surface's vibrations would bring. The surface is undamaged, where one under a plasma is soon disordered. The electrons stay in their ground state, so an ion's neutralisation energy and any heating of the electrons are left out. The usual cells' sizes and frictions were tested with the learned potential NEP89 and a ZBL repulsion, on 780 impacts of Ar at 25 to 75 eV on 13 surfaces, against cells of about 800 to 1,500 atoms, which for the amorphous ones were wider but no deeper. The projectile's fate was the same in 97%, and the energy that it kept differed by a mean 0.4% of the impact's. Where either cell lost an atom off its top, both lost as many in about 70%. The counts of broken bonds differed by 28% of their mean. The sheet has no substrate, which would stiffen it, and could catch or send back what passes through. This sort of impact hasn't been checked against measurements.", "doubts": ["Some of these results are doubtful; see the notes after them."], "depths": "Depths count down from the host's top, which is the highest atom of its own elements in the slab at rest, outside any loose molecule, and are negative above that. Bonds are judged by distance.", "first_atoms_near_the_line_of_flight_in_r²SCAN": [{"atom": "B", "depth_Å": 0.0, "off_the_line_by_Å": 0.1, "bonded_to": "3 N", "its_shortest_bond_Å": 1.44, "Bader_charge_e": 2.22}, {"atom": "N", "depth_Å": 0.0, "off_the_line_by_Å": 1.38, "bonded_to": "3 B", "its_shortest_bond_Å": 1.44, "Bader_charge_e": -2.21}, {"atom": "N", "depth_Å": 0.0, "off_the_line_by_Å": 1.41, "bonded_to": "3 B", "its_shortest_bond_Å": 1.44, "Bader_charge_e": -2.22}, {"atom": "N", "depth_Å": 0.0, "off_the_line_by_Å": 1.54, "bonded_to": "3 B", "its_shortest_bond_Å": 1.44, "Bader_charge_e": -2.22}], "outcome_in_r²SCAN": "The Cl is reflected, but skims along the surface with 0.20 eV, and its motion along the normal is 0.03 eV short of getting away. It was taken out before it met the surface again, so its fate is open. Nothing else leaves within 210 fs. No bond is left broken or new.", "the_trajectory_in_r²SCAN": {"fs": 210, "steps": 94, "the_projectile's_greatest_depth_Å": -1.53, "its_closest_approaches_Å": {"B": 1.57, "N": 2.25}, "what_came_clear": [{"what": "Cl", "through": "the top", "clear_after_fs": 151, "lacks_along_the_normal_to_get_away_eV": 0.03, "kinetic_energy_sideways_eV": 0.2, "cost_of_the_rest_of_its_way_when_taken_out_eV": 0.26}], "greatest_kinetic_energy_of_one_of_the_slab's_atoms_eV": {"B": {"in_the_trajectory": 1.2, "from_a_head-on_collision_of_two_free_atoms": 3.58}, "N": {"in_the_trajectory": 0.86, "from_a_head-on_collision_of_two_free_atoms": 4.06}}, "where_the_energy_is_at_the_end_eV": {"the_motion_of_all_that_left": 0.43, "the_motion_of_all_that_stayed": 2.72, "potential_energy": 1.51, "taken_up_by_friction": 0.3, "lost_by_the_total's_error": 0.04}, "some_steps": {"columns": ["fs", "the projectile's depth, Å", "its kinetic energy, eV", "its nearest atom, Å", "the slab's kinetic energy, eV", "the potential energy, eV"], "rows": [[1.3, -3.53, 5.24, "B 3.53", 0.0, -0.24], [13.1, -2.9, 5.24, "B 2.89", 0.01, -0.29], [24.9, -2.28, 4.91, "B 2.24", 0.02, 0.02], [39.2, -1.65, 1.45, "B 1.58", 0.68, 2.82], [41.2, -1.6, 0.79, "B 1.57", 1.13, 3.03], [81.5, -1.91, 0.58, "N 2.87", 2.17, 2.18], [118.5, -2.42, 0.5, "N 3.35", 2.07, 2.33], [160.4, null, null, null, 2.42, 1.95], [202.4, null, null, null, 2.73, 1.55]]}}, "the_hardest_collision": {"about": "The step with the greatest force on the projectile, before anything had left. Its potential energy counts from the slab at rest and the projectile far away, and is a single point in each method on r²SCAN's structures.", "fs": 41.2, "depth_Å": -1.6, "nearest_atom": "B", "distance_Å": 1.57, "r²SCAN_force_eV_per_Å": 13.6, "the_projectile's_kinetic_energy_eV": 0.79, "potential_energy_eV": {"r²SCAN": 3.03, "r²SCAN+rVV10": 2.9, "PBEsol": 2.41, "RPBE": 3.31}, "the_methods'_spread": "0.90 eV, which is 18% of the impact's energy"}, "starting_structure": {"about": "36 atoms at and beneath the first contact, relaxed in r²SCAN. All places are in Cartesian Å, with x and y from the aim, and z from the host's top. The line of flight crosses x = y = 0 at z = 0.00.", "cell": [[18.754, -10.828, 0.0], [0.0, 21.655, 0.0], [0.0, 0.0, 14.0]], "r²SCAN_gap_on_these_k-points_eV": 5.44, "atoms": ["B -0.09 -0.03 0.00", "N 1.16 -0.76 0.00", "N -0.09 1.41 0.00", "N -1.34 -0.76 0.00", "B 2.41 -0.03 0.00", "B 1.16 2.13 0.00", "B 1.16 -2.20 0.00", "B -1.34 2.13 0.00", "B -1.34 -2.20 0.00", "B -2.59 -0.03 0.00", "N 2.41 1.41 0.00", "N -0.09 -2.92 0.00", "N -2.59 1.41 0.00", "N 3.66 -0.76 0.00", "N 1.16 3.58 0.00", "N 2.41 -2.92 0.00", "N -1.34 3.58 0.00", "N -2.59 -2.92 0.00", "N -3.84 -0.76 0.00", "B 3.66 2.13 0.00", "B 3.66 -2.20 0.00", "B -0.09 4.30 0.00", "B -0.09 -4.36 0.00", "B -3.84 2.13 0.00", "B -3.84 -2.20 0.00", "B 4.91 -0.03 0.00", "B 2.41 4.30 0.00", "B 2.41 -4.36 0.00", "B -2.59 4.30 0.00", "B -2.59 -4.36 0.00", "B -5.10 -0.03 0.00", "N 4.91 1.41 0.00", "N 3.66 3.58 0.00", "N 1.16 -5.09 0.00", "N -3.84 3.58 0.00", "N -1.34 -5.09 0.00"]}, "notes_on_the_results": {"doubts": ["The Cl that was too slow to get away along the normal was taken out all the same, so the slab afterwards lacks it."]}, "run_times": ["r²SCAN relaxation in VASP (150 atoms): 1,069 s on 32 vCPUs (AMD EPYC).", "single points of a free atom or molecule in VASP, in several spin states (r²SCAN) (1 atoms): 28 s on 16 vCPUs (AMD EPYC).", "a leg of a r²SCAN trajectory in VASP, 5 runs (151 atoms): 2,064 to 7,581 s each on 32 vCPUs (AMD EPYC, Intel Xeon).", "single points in VASP (r²SCAN, r²SCAN+rVV10, PBEsol, RPBE), 2 runs (150 to 151 atoms): 364 to 975 s each on 32 vCPUs (AMD EPYC, Intel Xeon).", "single points of a free atom or molecule in VASP, in several spin states (r²SCAN, r²SCAN+rVV10, PBEsol, RPBE) (1 atoms): 68 s on 16 vCPUs (AMD EPYC).", "r²SCAN single point in VASP, with Bader's charges by critic2 (150 atoms): 297 s on 32 vCPUs (Intel Xeon)."]}